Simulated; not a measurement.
{"property": "local vibrational modes of a defect", "host": "4H-SiC", "formula": "SiC", "defect": "an interstitial C", "symbol": "C_i", "charge": "-2", "space_group_of_the_host": "P6_3mc", "series": ["Local modes of an interstitial atom in 4H-SiC", "Local modes of C_i in 4H-SiC, by charge", "Local modes of C_i(-2) across hosts"], "method": "Every value is calculated by DFT, and not measured, in the plane-wave PAW program VASP 6.6.1, and is in the meta-GGA r²SCAN unless it's under another method's name. The cell has 96 sites, on the lattice of r²SCAN in our DFT code, with one mean-value k-point, a cutoff of 500 eV and the PAW files C_GW_new and Si. Its charge has a uniform background, and its forces no correction for that. Each run began with a rough one in PBEsol, from neutral atoms, whose mismatch in charge can set off a BRMIX warning there. The form and spin that it starts from were the lowest at this charge in HSE06, in a search of many sites, shapes and spins in our DFT code, on an earlier build, in which this charge is stable for some Fermi levels. That leaves out states whose carrier spreads into the host's bands. Such a search misses a lower form in about 4% of cases. r²SCAN relaxed that start, and moved the light atom (C#1) by ±0.02 Å along three axes. The other force constants began as the perfect supercell's in r²SCAN, with guessed springs for new bonds. Those that a local mode needs were then calculated, by further moves along it, until at least 95% of it lay along calculated moves. That analysis is by our own code. To compare methods, the screened hybrid HSE06 and the GGAs PBEsol and RPBE were each set to relax the defect in that cell, and to move it there along the highest of those modes, up to three (only the highest of a degenerate set), allowing for a small change in their shape. All keep that one lattice. Each method's own would change its values. There is no dispersion term, spin–orbit coupling, temperature or zero-point expansion of the lattice.", "lab_check": "For modes of heavier atoms, r²SCAN passed a check against 45 measured lines in semiconductors, with none in an oxide. It found no mode for one. Its harmonic values of the rest were 2.0% off on average and 9% at worst, and its changes between defects in one host were 8% off, with the right sign in 269 of the 270 that were over 3%. HSE06 was about 2% off, and PBEsol and RPBE 3 to 4% too low. Over both H and heavier atoms, 45 isotope shifts were 4.6% off. Most of the measured lines were read in abstracts, reviews and tables, and no mode in a gap of the host's bands was among them.", "known_error": "In 95 defects in oxides, nitrides and other crystals with wide gaps, a cell of about twice this size changed local modes by 0.5% on average and 2.6% at most, but for one that relaxed otherwise. A 2×2×2 k-mesh changed those of about 120 defects by 0.2% on average and 3% at most. Harder PAW files at 950 eV changed 115 defects' modes by 0.5% on average and 7% at most. Moving every atom changed three defects' by at most 0.2%. A mode near a band's edge can count as local in one cell and not in another, and one can be missed if it's weakly localised, above all in a gap, or if it lies mostly on a displaced neighbour. Under 1,000 cm⁻¹ HSE06's values, which come from its forces, are now and then rough. ", "definitions": "A local mode here lies outside the perfect crystal's phonon bands (over 1% above their top, or in a gap and 2.5% clear of them), and has at least 30% of its kinetic energy on the light atoms and their neighbours. The defect's other atoms may have modes of their own, which are given apart, and only where they were calculated and lie over 2% above the bands. The point group is that of the atoms within about 3 Å of the defect, to 0.05 Å. Modes that it makes degenerate are given as one, at their mean, since the cell's shape and its k-points can split them, and can lower the point group too. Wavenumbers are harmonic unless they're called anharmonic, and are for each element's commonest isotope. Whether a mode shows in infrared absorption or Raman scattering isn't calculated. A light atom's force constants and own wavenumbers are with every other atom held, along its three principal axes, and aren't lines of a spectrum. Its quartiles are those of the wavenumbers among which its kinetic energy along that axis is shared once all atoms move. Inside the host's bands these are rough, since they rest mostly on the perfect crystal's force constants, and are no sharp lines. A small v is a vacancy.", "structure_in_r²SCAN": {"shape": "One C lies between the sites, with 1 C at 1.47 Å and 3 Si at 1.70 to 1.92 Å. Of the host's other atoms, these have drawn apart: C–Si from 1.89 to 2.83 Å.", "point_group": "C1", "atoms_Å": {"C#1": "0.000 0.000 0.000", "C#2": "0.941 -0.264 -1.101", "Si#3": "-1.383 0.981 -0.080", "Si#4": "0.400 -0.039 1.876", "Si#5": "0.503 -1.843 -0.233"}, "largest_force_left_eV/Å": 0.006}, "electrons_in_r²SCAN": {"net_spin_μB": 0, "least_gap_within_one_spin_at_the_k_point_eV": 1.36, "energies_of_other_net_spins_above_it_unrelaxed_eV": {"2 μB": 1.4}}, "top_of_the_host's_phonon_bands_in_r²SCAN": "956 cm⁻¹, from the force constants of a perfect cell of 160 sites. Those lack the long-range field of the longest longitudinal optical waves, which may lie higher, or in a gap. Without that field a gap among the optical bands can also close, and a mode in it then isn't listed.", "local_modes": [{"r²SCAN_wavenumber_cm⁻¹": 1348, "degeneracy": 1, "lies": "41% above the host's phonon bands", "motion": "C#1 moves to and fro between C#2 and Si#3, lengthening one distance as it shortens the other: an asymmetric stretch.", "shares_of_its_kinetic_energy": {"C#1": 0.65, "C#2": 0.28, "Si#3": 0.05}, "moves_for_a_longest_of_1": {"C#1": "-0.80 0.46 0.39", "C#2": "0.34 -0.03 -0.56", "Si#3": "0.14 -0.10 0.02", "Si#5": "0.00 -0.06 0.02"}, "changes_of_bonds_with_those_moves": {"C#1–C#2": 1.53, "C#1–Si#3": -1.07, "C#1–Si#4": -0.21, "C#1–Si#5": 0.75}, "direction_of_C#1's_move": "67° from the c axis", "isotopes_in_r²SCAN": [{"change": "¹³C in place of ¹²C at C#1", "wavenumber_cm⁻¹": 1314, "shift_cm⁻¹": -33.8}, {"change": "¹³C in place of ¹²C at C#2", "wavenumber_cm⁻¹": 1334, "shift_cm⁻¹": -13.9}], "by_method_cm⁻¹": {"r²SCAN": 1348, "HSE06": 1370, "PBEsol": 1328, "RPBE": 1326}, "methods'_range_as_%_of_their_mean": 3.3}, {"r²SCAN_wavenumber_cm⁻¹": 1037, "degeneracy": 1, "lies": "8% above the host's phonon bands", "shares_of_its_kinetic_energy": {"C#2": 0.43, "C#1": 0.31, "Si#3": 0.08}, "moves_for_a_longest_of_1": {"C#1": "0.48 -0.48 0.52", "C#2": "-0.14 -0.18 -0.97", "Si#3": "-0.23 0.18 -0.03", "Si#5": "0.02 0.00 0.05"}, "changes_of_bonds_with_those_moves": {"C#1–C#2": 0.66, "C#1–Si#3": 0.98, "C#1–Si#4": -0.65, "C#1–Si#5": -0.52}, "direction_of_C#1's_move": "53° from the c axis", "isotopes_in_r²SCAN": [{"change": "¹³C in place of ¹²C at C#1", "wavenumber_cm⁻¹": 1025, "shift_cm⁻¹": -12.0}, {"change": "¹³C in place of ¹²C at C#2", "wavenumber_cm⁻¹": 1020, "shift_cm⁻¹": -16.8}], "by_method_cm⁻¹": {"r²SCAN": 1037, "HSE06": 1044, "PBEsol": 1008, "RPBE": 1015}, "methods'_range_as_%_of_their_mean": 3.6}], "light_atoms_in_r²SCAN": [{"atom": "C#1", "neighbours_Å": {"C#2": 1.472, "Si#3": 1.697, "Si#4": 1.918, "Si#5": 1.924}, "principal_axes": [{"axis": "-0.82 0.50 0.28", "force_constant_eV/Å²": 59.0, "own_wavenumber_cm⁻¹": 1156, "quartiles_cm⁻¹": [930, 1350, 1350]}, {"axis": "0.17 -0.24 0.96", "force_constant_eV/Å²": 27.7, "own_wavenumber_cm⁻¹": 792, "quartiles_cm⁻¹": [610, 790, 950]}, {"axis": "0.55 0.83 0.11", "force_constant_eV/Å²": 7.54, "own_wavenumber_cm⁻¹": 413, "quartiles_cm⁻¹": [240, 350, 460]}]}], "bonds_by_method_Å": {"C#1–C#2": {"r²SCAN": 1.472, "HSE06": 1.469, "PBEsol": 1.464, "RPBE": 1.472}}, "host_crystal": {"primitive_cell_Å": ["3.0779 0.0000 0.0000", "-1.5390 2.6655 0.0000", "0.0000 0.0000 10.0772"], "supercell_matrices": {"96 sites": [[4, 2, 0], [-2, 2, 0], [1, 2, 1]]}}, "run_times": ["r²SCAN relaxation, force constants and local modes, in VASP, in the small cell (97 atoms): 2,657 s on 16 vCPUs (Intel Xeon).", "HSE06 relaxation and displacements, in VASP, in the small cell (97 atoms): 908 s on 32 vCPUs (AMD EPYC).", "PBEsol relaxation and displacements, in VASP, in the small cell (97 atoms): 402 s on 16 vCPUs (AMD EPYC).", "RPBE relaxation and displacements, in VASP, in the small cell (97 atoms): 323 s on 16 vCPUs (AMD EPYC).", "r²SCAN single point at another spin, in VASP, in the small cell (97 atoms): 105 s on 16 vCPUs (AMD EPYC)."]}